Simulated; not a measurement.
{"property": "binding of a point defect to a dislocation", "host": "Ta", "host_structure": "bcc", "dislocation": "1/2⟨111⟩ edge dislocation", "burgers_vector": "1/2⟨111⟩, 2.84 Å long", "line": "⟨112⟩", "glide_plane": "{110}", "defect": "Ar in place of Ta", "series": ["Substitutes for Ta, and its vacancy, at the 1/2⟨111⟩ edge dislocation in Ta, by defect", "Ar in place of Ta at the dislocations of Ta, by dislocation", "Substitutional Ar at the 1/2⟨111⟩ edge dislocation in bcc elements, by host"], "definition": "The defect's energy in the perfect crystal less that at its best place found at the core, each over the same cell without it, so that a positive value means attraction. The defect is defined by the atoms added and removed, and may take any shape.", "cell": "A periodic cell of 414 atoms, 8.0 Å long along the line, has two straight dislocations of opposite sign. Each lies 20 Å from the nearest other, and the cell was strained to cancel its mean normal stresses across the line, which leaves shear stresses of up to 0.3 GPa. One dislocation takes the defect.", "method": "Plane-wave PAW DFT in our DFT code, at 0 K, with no vibrations or spin–orbit coupling. Every run has a cutoff of 330 eV (the middle of its fade, and below the program's default for many elements), with our DFT code's larger frozen core for Ta, and Gaussian smearing of 0.25 eV. PBEsol relaxed the structures, at its own lattice. The values in r²SCAN and RPBE are single points on those, scaled to each one's own volume. Each supercell's energy follows our DFT code's search for lower electronic states, magnetic ones included. The reference is a perfect supercell of 216 atoms with the same length along the line. Forces are under 0.02 eV/Å, with the atoms over 11 Å across the line from the defect held, on a 1×1×2 k-mesh that is shifted by a quarter step. Half-shifted meshes of 2×2×8 and 3×3×8 in the two cells, run from the same moments with no new search, change PBEsol's binding by -0.10 eV, which is added to each method's value. They also decide between places within 0.08 eV.", "search": "At the core the learned potential PET-MAD made 47 relaxations, from unlike sites and from random leaps. DFT relaxed 5 structures: the lowest of those and some sites picked for their strain or bonding. The perfect crystal was searched likewise, with 1 in DFT.", "known_errors": "This kind of calculation narrowly missed its check against measurements. r²SCAN gave 9 of 13 bindings within a factor of 1.5 (median error 18%), while H in Al, N in Fe, O in Ta and Ag in Al were 36 to 70% too weak. Differences between like cases had 13 of 16 signs right, but a median error of 53%, where 50% was allowed. That covers only the hosts Al, Fe, Ni, Cu, Ag, Ta and W. In a test with embedded-atom potentials, this cell bound a vacancy 8% more strongly in W and 2% more strongly in Fe than a cell over twice as wide. In 5 DFT repeats, a line at least half as long again changed the binding by 0.015 eV (3%) on average. In 11 random cases, a search twice as wide and from another seed changed none by over 0.03 eV (3%). On nine bindings in Al, Cu, Mo and W, eight of them in smaller cells, r²SCAN in VASP differed by 0.012 eV (2%) on average, and by at most 0.035 eV (9%). On 27 in Al, Nb and Ta it differed by 0.029 eV (4%) on average, and most for Fe, whose moments differed too: by 0.12 eV (14%) in Ta, and by 0.23 eV in Nb, where our DFT code found no binding. In 58 tests of r²SCAN, PBEsol and RPBE on small cells, these settings gave forces within 0.5% of those at 600 eV with the default cores.", "binding_energy_eV": {"PBEsol": 1.13, "r²SCAN": 1.17, "RPBE": 1.24}, "agreement": "All find attraction. They span 0.11 eV, or 9% of their mean size.", "second_code": {"about": "r²SCAN single points on the same structures and k-points, in VASP at 520 eV with its own PAW files and from the same starting moments, without the finer meshes' correction.", "binding_eV": {"VASP": 1.27, "our DFT code": 1.27}}, "by_place": {"about": "PBEsol's binding at each unlike place that it relaxed, on the relaxations' mesh, plus the finer meshes' change of the best place's binding. So the other rows can be 0.1 eV off.", "columns": ["x from the core's middle (Å)", "y", "the clean site's volume (% over the crystal's)", "nearest atoms", "binding (eV)"], "rows": [[0.4, 1.9, 11.5, "8 Ta at 2.68–3.34 Å", 1.13], [-1.8, 0.0, -3.3, "6 Ta at 2.51–3.07 Å", 1.08], [0.0, -0.1, -2.7, "7 Ta at 2.53–3.16 Å", 1.07], [-0.2, -3.6, -3.8, "8 Ta at 2.53–3.16 Å", 0.1], [-14.2, 0.5, -0.3, "7 Ta at 2.59–3.22 Å", -0.02, "between the dislocations"]]}, "structures_in_PBEsol": {"about": "Of the main states. Atoms are given in Å from the guest, with z along the line, and at the core y normal to {110}. The crystal's nearest neighbours are 2.84 Å apart. A Löwdin charge depends on its basis, and suits only a comparison of the two places.", "clean_core": {"atoms_unlike_the_crystal's_by_common_neighbour_analysis_in_8.04_ang_of_line": {"other": 13}}, "at_the_core": {"ang_from_the_core's_middle": 2.0, "side": "away from the extra half-plane (stretched)", "clean_site's_Voronoi_volume_percent_over_the_crystal's": 11.5, "nearest_atoms": "8 Ta at 2.68–3.34 Å", "ang_off_its_site": 0.36, "host_atoms_that_moved_over_0.3_bonds": 0, "Lowdin_charge_e": 0.38, "moment_added_to_the_cell_muB": 0.0, "atoms": ["Ar 0.00 0.00 0.00", "Ta 1.17 2.14 -1.10", "Ta -0.93 2.11 1.66", "Ta -1.32 -0.15 -2.53", "Ta -0.38 -2.61 -1.13", "Ta 0.48 -2.56 1.68", "Ta -2.02 2.16 -1.10", "Ta -3.33 -0.09 0.24", "Ta 1.45 -0.11 3.01", "Ta 3.45 -0.05 0.29", "Ta 2.46 -0.12 -2.43", "Ta 2.20 2.17 1.63", "Ta 2.25 -2.58 -0.92", "Ta -2.13 -2.62 1.45", "Ta -2.26 -0.15 2.92", "Ta -2.97 -2.51 -1.21"]}, "in_the_perfect_crystal": {"nearest_atoms": "7 Ta at 2.60–3.24 Å", "ang_off_its_site": 0.63, "host_atoms_that_moved_over_0.3_bonds": 0, "Lowdin_charge_e": 0.54, "moment_added_to_the_cell_muB": 0.0, "atoms": ["Ar 0.00 0.00 0.00", "Ta -0.57 1.92 1.65", "Ta -2.55 -0.50 0.25", "Ta 1.38 1.92 -1.14", "Ta -0.57 -0.50 -2.52", "Ta -1.58 1.93 -1.15", "Ta 1.32 -0.48 2.89", "Ta -0.56 -2.79 1.56", "Ta 3.21 -0.48 0.22", "Ta 1.32 -2.77 -1.10", "Ta -1.56 -0.48 2.94", "Ta 2.32 1.90 1.60", "Ta -1.56 -2.84 -1.14", "Ta 2.31 -0.47 -2.51", "Ta 2.31 -2.82 1.58", "Ta -3.41 1.86 1.58", "Ta 0.38 4.18 0.23", "Ta -3.41 -0.47 -2.44", "Ta 0.38 1.85 -3.79"]}}, "run_times": ["PBEsol relaxation of the host alone in the dipole's cell, with a search for lower electronic states, in our DFT code (414 atoms): 88 s on one H200.", "a search of a defect's sites and shapes, with the learned potential PET-MAD, 2 runs (216 to 414 atoms): 123 to 241 s each on 16 vCPUs (AMD EPYC).", "PBEsol relaxation of the defect in the dipole's cell, with a search for lower electronic states, in our DFT code, 5 runs (414 atoms): 77 to 84 s each on one H100.", "PBEsol single point of the host alone in the dipole's cell, on a finer mesh, in our DFT code (414 atoms): 34 s on one H100.", "PBEsol single point of the defect in the dipole's cell, on a finer mesh, in our DFT code, 3 runs (414 atoms): 34 s each on one H100.", "r²SCAN single point of the defect in the dipole's cell, with a search for lower electronic states, in our DFT code (414 atoms): 114 s on one H100.", "r²SCAN single point of the host alone in the dipole's cell, with a search for lower electronic states, in our DFT code (414 atoms): 118 s on one H100.", "RPBE single point of the defect in the dipole's cell, with a search for lower electronic states, in our DFT code (414 atoms): 63 s on one H100.", "RPBE single point of the host alone in the dipole's cell, with a search for lower electronic states, in our DFT code (414 atoms): 64 s on one H200.", "PBEsol relaxation of the host alone in the perfect supercell, with a search for lower electronic states, in our DFT code (216 atoms): 687 s on 16 vCPUs (AMD EPYC).", "PBEsol relaxation of the defect in the perfect supercell, with a search for lower electronic states, in our DFT code (216 atoms): 28 s on one H100.", "PBEsol single point of the host alone in the perfect supercell, on a finer mesh, in our DFT code (216 atoms): 20 s on one H200.", "PBEsol single point of the defect in the perfect supercell, on a finer mesh, in our DFT code (216 atoms): 21 s on one H100.", "r²SCAN single point of the defect in the perfect supercell, with a search for lower electronic states, in our DFT code (216 atoms): 40 s on one H100.", "r²SCAN single point of the host alone in the perfect supercell, with a search for lower electronic states, in our DFT code (216 atoms): 1,145 s on 16 vCPUs (AMD EPYC).", "RPBE single point of the defect in the perfect supercell, with a search for lower electronic states, in our DFT code (216 atoms): 26 s on one H100.", "RPBE single point of the host alone in the perfect supercell, with a search for lower electronic states, in our DFT code (216 atoms): 814 s on 16 vCPUs (AMD EPYC)."]}